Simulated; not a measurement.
{"material": "F-43m YNiBi(110) on Fm-3m PbSe(110)", "family": "junctions of semiconductors and insulators", "design": {"substrate": "PbSe", "film": "YNiBi", "fit": 1}, "method": "One abrupt interface between two stoichiometric slabs in vacuum, at 0 K, with the film strained to the substrate. Indices are on the axes of each space group's standard setting. Each crystal was relaxed beforehand in r²SCAN+rVV10 in VASP. The learned potential PET-MAD ranked its faces and endings, and with D3 chose the arrangement, and but for magnetic metals and some other magnets set the film's thinning and inner displacements and each slab's far face, which DFT holds as they are. r²SCAN+rVV10 in our DFT code (PAW, 480 eV, dipole correction) relaxed up to 6 Å on each side of the interface, and the same atoms of each slab alone, for up to three pairs of endings. The values are those of the pair with the highest work of separation less the cost of its two cuts, which is the potential's less what the bare slabs gain in DFT. Band edges are those of the unstrained bulk crystals in HSE06, plus any spin–orbit shift, lined up by the atoms' potentials in each slab's middle, and followed to the interface along any field there. The spin–orbit shifts of PbSe and YNiBi are HSE06's own, on that build. They're how far the whole zone's edges move, against the mean potential, when the coupling is turned on.", "check_against_measurements": {"summary": "The valence offsets were compared with published measurements on 103 pairs, whatever face was measured, and the conduction offsets on 40, many of them derived from measured gaps. They were 0.91 and 0.93 eV off (root mean square). Half of the valence offsets were within 0.38 eV, but 19 missed by over 1 eV, and the worst by 3.9 eV. Sorted afterwards, those with a face that is said to be made neutral by a partly filled plane, or with a warning of a field, did no better than predicting no change, and those with a gap of over 6 eV were about 1.2 eV off. The work and the dipole are unchecked. About a fifth of the library was added after this comparison: most of its magnets, ordered alloys and semimetals, every crystal of over 24 atoms, and those with Pr, Nd or a noble gas.", "properties": {"valence offset": {"bar": "missed, with a mean error in a change of 0.92 eV, against a bar of 0.35 and 1.76 for predicting no change", "least_change_taken_as_resolved": "0.95 eV"}, "conduction offset": {"bar": "missed, with a mean error in a change of 0.70 eV, against a bar of 0.35 and 1.42 for predicting no change", "least_change_taken_as_resolved": "0.95 eV"}}}, "known_limit": "Our DFT code often warns that a k-mesh, which is shifted off Γ, lacks the crystal's symmetry. For 107 bulk crystals with that warning, the HSE06 gaps were within 0.1 eV of VASP's. Its effect on the slabs is untested.", "warnings": ["Nothing tests how far the two crystals would react in time, or whether this interface could be grown. Other faces, endings or oxygen contents can give very different values."], "caution": "Some of these results are doubtful; see the notes after them.", "substrate": {"formula": "PbSe", "space_group": "Fm-3m", "lattice_lengths_A": [6.145, 6.145, 6.145], "face": "(110)", "cells_in_the_ending": 1, "outer_planes_before_relaxing": "PbSe, PbSe at 2.2 Å", "on_the_relaxed_bare_face": "each element's outermost atom lies at a depth of 0.0 Å for Se and 0.1 Å for Pb", "hse06_gap_eV": 0.15, "r2scan_rvv10_gap_without_spin_orbit_coupling_eV": 0.57, "spin_orbit_coupling_included": true, "bare_ionisation_energy_eV": 4.69, "bare_electron_affinity_eV": 4.54}, "film": {"formula": "YNiBi", "space_group": "F-43m", "lattice_lengths_A": [6.427, 6.427, 6.427], "face": "(110)", "cells_in_the_ending": 1, "outer_planes_before_relaxing": "YNiBi, YNiBi at 2.3 Å", "on_the_relaxed_bare_face": "each element's outermost atom lies at a depth of 0.0 Å for Bi, 0.3 Å for Y and 0.4 Å for Ni", "note": "The lattice lengths are the unstrained crystal's, and the bare levels the strained film's.", "hse06_gap_eV": 0.16, "r2scan_rvv10_gap_without_spin_orbit_coupling_eV": 0.3, "spin_orbit_coupling_included": true, "bare_ionisation_energy_eV": 3.63, "bare_electron_affinity_eV": 3.47}, "fit": "1 cell of YNiBi(110) on 1 of PbSe(110), with [1-10] along [1-10], in 26.7 Å² and 52 atoms; the film is strained by −4.4% and −4.4% in the plane and +3.2% along its normal", "values": {"valence_offset_eV": null, "conduction_offset_eV": null, "work_of_separation_J_per_m2": 1.88, "shortest_distance_across_A": 2.48, "interface_dipole_eV": null, "alignment": null}, "standard_errors": {"valence_offset_eV": null, "conduction_offset_eV": null, "interface_dipole_eV": null}, "definitions": {"valence_offset_eV": "The film's valence edge less the substrate's.", "conduction_offset_eV": "The film's conduction edge less the substrate's.", "work_of_separation_J_per_m2": "The energy to part the interface into two relaxed slabs, with the film still strained.", "shortest_distance_across_A": "The shortest distance between an atom of the substrate and one of the film.", "interface_dipole_eV": "How far joining raises the film's levels against the substrate's, from where a common vacuum level puts them.", "standard_errors": "Rough allowances for tied endings, a field in a slab, charge in r²SCAN's bands or a semimetal's gap on the k-mesh. They aren't statistical, and leave out the method's own error."}, "search": ["the learned potential PET-MAD, with D3's dispersion, relaxed 32 placings, and has a work of separation of 1.80 J/m² for this one", "PbSe ends, before relaxing and in one cell of its face, in PbSe, PbSe at 2.2 Å", "YNiBi ends, before relaxing and in one cell of its face, in YNiBi, YNiBi at 2.3 Å"], "other_endings": [], "bonding": "shortest distance across 2.48 Å (Ni–Se, the film's atom first); contacts within 1.17 times their covalent radii and 0.7 Å of both atoms' shortest: Ni–Se 3.7 per nm² at 2.48 Å, Ni–Pb 3.7 per nm² at 2.88 Å, Y–Se 7.5 per nm² at 2.91 Å, Bi–Pb 7.5 per nm² at 3.22 Å", "structure": {"cell_A": [[4.345, 0.0, 0.0], [0.0, 6.145, 0.0], [0.0, 0.0, 60.48]], "symbols": "Pb Se Pb Se Pb Se Pb Se Pb Se Pb Se Pb Se Pb Se Pb Se Pb Se Pb Se Y Ni Bi Y Ni Bi Y Ni Bi Y Ni Bi Y Ni Bi Y Ni Bi Y Ni Bi Y Ni Bi Y Ni Bi Y Ni Bi", "substrate_atoms": 22, "positions_from_the_learned_potential_A": [[0.0, 0.2, 7.63], [4.34, 2.99, 7.59], [2.17, 3.08, 9.54], [2.17, 6.14, 9.56], [0.0, 0.03, 11.94], [0.0, 3.04, 11.94], [2.17, 3.07, 14.03], [2.17, 0.0, 14.03], [0.0, 0.0, 16.2], [0.0, 3.07, 16.2], [2.17, 3.07, 18.37], [2.17, 0.0, 18.37], [0.0, 0.0, 20.54], [0.0, 3.07, 20.54], [2.17, 3.07, 22.72], [2.17, 0.0, 22.72], [4.34, 6.13, 24.92], [4.34, 3.05, 25.05], [2.17, 3.13, 27.08], [2.17, 6.06, 27.03], [0.0, 0.16, 29.31], [0.0, 3.23, 29.63], [0.0, 6.14, 52.71], [2.18, 1.63, 52.53], [0.01, 3.09, 52.89], [2.18, 3.08, 50.4], [0.01, 4.64, 50.4], [2.18, 0.02, 50.36], [0.01, 6.14, 48.04], [2.18, 1.57, 48.04], [0.01, 3.11, 48.04], [2.18, 3.07, 45.69], [0.01, 4.64, 45.69], [2.18, 0.03, 45.69], [0.01, 6.14, 43.35], [2.18, 1.57, 43.35], [0.01, 3.11, 43.35], [2.18, 3.07, 41.0], [0.01, 4.64, 41.0], [2.18, 0.03, 41.0], [0.01, 6.14, 38.65], [2.18, 1.57, 38.65], [0.01, 3.11, 38.65], [2.18, 3.08, 36.31], [0.0, 4.64, 36.32], [2.18, 0.04, 36.32], [0.0, 6.14, 34.01], [2.18, 1.59, 33.95], [0.01, 3.1, 33.95], [2.18, 3.03, 31.51], [0.01, 4.67, 31.63], [2.18, 0.02, 31.72]], "relaxed_positions_A": [[0.0, 0.2, 7.63], [4.34, 2.99, 7.59], [2.17, 3.08, 9.54], [2.17, 6.14, 9.56], [0.0, 0.03, 11.94], [0.0, 3.04, 11.94], [2.17, 3.07, 14.03], [2.17, 0.0, 14.03], [0.0, 0.0, 16.2], [0.0, 3.07, 16.2], [2.17, 3.07, 18.37], [2.17, 0.0, 18.37], [0.0, 0.0, 20.54], [0.0, 3.07, 20.54], [2.17, 3.07, 22.72], [2.17, 0.0, 22.72], [4.35, 6.15, 24.94], [4.35, 3.06, 25.0], [2.17, 3.17, 27.08], [2.17, 6.1, 27.02], [0.0, 0.19, 29.32], [0.0, 3.27, 29.57], [-0.0, 6.14, 52.69], [2.18, 1.63, 52.52], [0.01, 3.09, 52.87], [2.17, 3.07, 50.39], [0.0, 4.64, 50.39], [2.17, 0.02, 50.35], [0.0, 6.14, 48.03], [2.18, 1.56, 48.03], [0.0, 3.1, 48.03], [2.18, 3.07, 45.68], [0.0, 4.64, 45.68], [2.18, 0.03, 45.68], [0.0, 6.14, 43.33], [2.18, 1.56, 43.33], [0.0, 3.1, 43.33], [2.18, 3.07, 40.99], [0.0, 4.64, 40.99], [2.18, 0.03, 40.99], [0.0, 6.14, 38.64], [2.18, 1.56, 38.64], [0.0, 3.1, 38.64], [2.18, 3.08, 36.29], [0.0, 4.63, 36.3], [2.18, 0.04, 36.31], [0.0, 6.14, 33.99], [2.18, 1.59, 33.95], [0.0, 3.1, 33.92], [2.18, 3.02, 31.48], [0.0, 4.63, 31.63], [2.18, 0.0, 31.69]], "largest_force_eV_per_A": 0.016}, "notes_on_the_results": {"warnings": ["Spin–orbit coupling may close or invert PbSe's gap, so its edges may be out by a few tenths of an eV.", "In the slab of YNiBi, the elements' potentials have shifted from the bulk's by amounts that differ by 0.38 eV, and their mean places its edges.", "Spin–orbit coupling may close or invert YNiBi's gap, so its edges may be out by a few tenths of an eV.", "The comparison with measurements had no search of the whole zone, and took every spin–orbit shift from r²SCAN, so it doesn't test how the edges of PbSe and YNiBi are found here."], "why_null": "Values of valence_offset_eV, conduction_offset_eV, interface_dipole_eV and alignment that aren't known to be sound are left out."}, "run_times": ["structure search with the learned potential PET-MAD and D3 (52 atoms): 99 s on 16 vCPUs (AMD EPYC).", "r²SCAN+rVV10 potentials and edges of a bulk crystal in our DFT code, 2 runs (2 to 3 atoms): 4 to 10 s each on 16 vCPUs (AMD EPYC).", "HSE06 band edges of a bulk crystal in our DFT code, 2 runs (2 to 3 atoms): 6 to 12 s each on 16 vCPUs (AMD EPYC).", "r²SCAN+rVV10 relaxation of a slab in our DFT code, 3 runs (22 to 52 atoms): 66 to 627 s each on 16 vCPUs (Intel Xeon).", "r²SCAN+rVV10 single point of a slab in our DFT code, 3 runs (22 to 52 atoms): 24 to 171 s each on 16 vCPUs (Intel Xeon).", "HSE06 band edges of PbSe, at listed points and over the zone, in our DFT code (2 atoms): 9 s on 16 vCPUs (Intel Xeon).", "HSE06 band edges of PbSe over the zone, without and with spin–orbit coupling, each started from r²SCAN, in our DFT code (2 atoms): 41 s on 16 vCPUs (Intel Xeon).", "HSE06 band edges of YNiBi, at listed points and over the zone, in our DFT code (3 atoms): 8 s on 16 vCPUs (Intel Xeon).", "HSE06 band edges of YNiBi over the zone, without and with spin–orbit coupling, each started from r²SCAN, in our DFT code (3 atoms): 41 s on 16 vCPUs (Intel Xeon)."]}